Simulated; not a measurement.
{"formula": "CuCo4GaS8", "space_group": "F-43m", "property": "phonon spectrum", "method": {"name": "harmonic phonons by finite displacements in r²SCAN", "program": "The DFT code for the forces and phonopy 4.13 for the interpolation, with our own scripts for the force constants and sums", "known_error": "In our tests of r²SCAN on insulators without moments, the highest optical frequency at Γ, without any longitudinal shift, was typically 1.3% from the measured one (91 crystals) and the entropy at 298 K 1.2% (62), with nine in ten within about 6 and 4%, but one soft polar mode was 30% too low."}, "notes": ["The force constants are from frozen waves at 3 distinct wavevectors, on a superlattice that is at least 13 Å across.", "The LO–TO splitting is from Born charges and ε∞ found by perturbation theory with r²SCAN.", "The sums over the modes are given whether or not the crystal survives to each temperature, and leave out anharmonicity and thermal expansion.", "An instability between the calculated wavevectors could be missed, as could a weak one to a uniform strain.", "The Debye temperature is that of a Debye spectrum with the same mean frequency, and can lie far from the usual one, which rests on the sound waves.", "The dispersion's lines are in the reciprocal axes of the conventional cell, and run from Γ up to the wave that doubles the primitive cell. A point with * is interpolated, which is least sure for the lowest branches, and can make a real mode imaginary. At ζ = 0 the longitudinal modes have their shift for that direction.", "The remaining notes are on the crystal's structure and ground state.", "r²SCAN puts Cu's and Ag's filled d levels too high, so such a compound's gap is typically 0.6 to 1.1 eV too narrow, and can close."], "values": {"has_imaginary_modes": false, "highest_frequency_cm-1": 420, "optical_frequencies_at_gamma_cm-1": [129, 129, 129, 154, 154, 154, 169, 169, 169, 254, 254, 254, 263, 263, 263, 265, 265, 286, 286, 330, 335, 335, 335, 352, 352, 353, 353, 353, 368, 368, 368, 383, 383, 383, 388, 398, 398, 398, 417], "frequencies_at_zone_boundary_cm-1": {"L": [87, 87, 112, 112, 133, 143, 143, 158, 162, 180, 201, 201, 213, 219, 219, 258, 258, 280, 286, 286, 293, 296, 296, 331, 331, 339, 339, 339, 347, 349, 349, 361, 367, 367, 379, 381, 381, 389, 389, 394, 394, 419], "X": [107, 107, 132, 132, 133, 138, 138, 161, 186, 197, 197, 206, 206, 208, 208, 224, 266, 274, 285, 290, 299, 299, 302, 332, 332, 334, 339, 345, 345, 346, 357, 357, 361, 369, 375, 381, 381, 382, 383, 383, 386, 420]}, "dispersion_cm-1": {"(ζ, 0, 0)": {"ζ = 0": [0, 0, 0, 129, 129, 129, 154, 154, 155, 169, 169, 169, 254, 254, 254, 263, 263, 263, 265, 265, 286, 286, 330, 335, 335, 338, 352, 352, 353, 353, 353, 368, 368, 368, 383, 383, 383, 388, 398, 398, 400, 417], "ζ = 1/2*": [66, 66, 104, 131, 131, 132, 150, 150, 159, 174, 174, 184, 236, 236, 243, 244, 264, 280, 280, 281, 287, 294, 301, 334, 334, 341, 345, 349, 349, 350, 352, 363, 363, 373, 375, 381, 381, 384, 393, 393, 398, 418], "ζ = 1": [107, 107, 132, 132, 133, 138, 138, 161, 186, 197, 197, 206, 206, 208, 208, 224, 266, 274, 285, 290, 299, 299, 302, 332, 332, 334, 339, 345, 345, 346, 357, 357, 361, 369, 375, 381, 381, 382, 383, 383, 386, 420]}, "(ζ, ζ, 0)": {"ζ = 0": [0, 0, 0, 129, 129, 129, 154, 154, 155, 169, 169, 169, 254, 254, 254, 263, 263, 263, 265, 265, 286, 286, 330, 335, 335, 338, 352, 352, 353, 353, 353, 368, 368, 368, 383, 383, 383, 388, 398, 398, 400, 417], "ζ = 1/2*": [83, 93, 116, 127, 130, 144, 151, 153, 161, 172, 180, 199, 212, 231, 241, 252, 252, 279, 281, 288, 291, 295, 297, 333, 335, 337, 339, 343, 349, 351, 351, 360, 365, 367, 378, 379, 381, 386, 389, 389, 396, 419], "ζ = 1": [107, 107, 132, 132, 133, 138, 138, 161, 186, 197, 197, 206, 206, 208, 208, 224, 266, 274, 285, 290, 299, 299, 302, 332, 332, 334, 339, 345, 345, 346, 357, 357, 361, 369, 375, 381, 381, 382, 383, 383, 386, 420]}, "(ζ, ζ, ζ)": {"ζ = 0": [0, 0, 0, 129, 129, 129, 154, 154, 155, 169, 169, 169, 254, 254, 254, 263, 263, 263, 265, 265, 286, 286, 330, 335, 335, 338, 352, 352, 353, 353, 353, 368, 368, 368, 383, 383, 383, 388, 398, 398, 400, 417], "ζ = 1/4*": [52, 52, 97, 126, 126, 137, 149, 149, 162, 164, 181, 181, 238, 238, 244, 260, 260, 271, 278, 278, 290, 290, 308, 336, 336, 343, 343, 345, 347, 352, 352, 368, 368, 368, 379, 381, 381, 388, 394, 394, 400, 418], "ζ = 1/2": [87, 87, 112, 112, 133, 143, 143, 158, 162, 180, 201, 201, 213, 219, 219, 258, 258, 280, 286, 286, 293, 296, 296, 331, 331, 339, 339, 339, 347, 349, 349, 361, 367, 367, 379, 381, 381, 389, 389, 394, 394, 419]}}, "density_of_states": {"bin_width_cm-1": 25, "percent_of_modes": [0, 0, 1, 2, 4, 9, 6, 5, 4, 5, 4, 12, 1, 16, 11, 16, 3]}, "mean_frequency_cm-1": 276, "mean_frequency_by_element_cm-1": {"Cu": 138, "Co": 261, "Ga": 186, "S": 311}, "debye_temperature_of_the_mean_frequency_K": 529, "widest_gap_cm-1": 16, "branch_groups": [{"branches": 41, "range_cm-1": [0, 401], "kinetic_energy_percent": {"S": 56, "Co": 29}}, {"branches": 1, "range_cm-1": [417, 420], "kinetic_energy_percent": {"S": 87}}], "zero_point_energy_meV_per_atom": 51.2, "vibrational_free_energy_meV_per_atom": {"50 K": 51, "100 K": 50, "200 K": 40, "298 K": 22, "600 K": -74, "1000 K": -259}, "vibrational_entropy_J_per_K_mol_atoms": {"50 K": 0.9, "100 K": 4.6, "200 K": 14.0, "298 K": 21.9, "600 K": 37.9, "1000 K": 50.3}, "isochoric_heat_capacity_J_per_K_mol_atoms": {"50 K": 2.5, "100 K": 8.9, "200 K": 17.9, "298 K": 21.3, "600 K": 24.0, "1000 K": 24.6}, "isochoric_specific_heat_at_298_K_J_per_g_K": 0.477, "mean_on_site_force_constant_N_per_m": {"Cu": 80, "Co": 265, "Ga": 174, "S": 196}, "rms_displacement_along_one_axis_at_298_K_Å": {"Cu": 0.088, "Co": 0.061, "Ga": 0.073, "S": 0.068}, "rms_displacement_along_one_axis_at_0_K_Å": {"Cu": 0.046, "Co": 0.036, "Ga": 0.039, "S": 0.044}}, "structure": {"cell": {"a": 9.534}, "sites": [["Cu", "4a", 0, 0, 0], ["Co", "16e", 0.6277, 0.6277, 0.6277], ["Ga", "4c", 0.25, 0.25, 0.25], ["S", "16e", 0.3886, 0.3886, 0.3886], ["S", "16e", 0.8615, 0.8615, 0.8615]], "relaxed_in": "r²SCAN", "starting_structure": "a guess, made by putting other elements into another crystal's structure, and relaxing or resizing it with learned potentials"}, "ground_state": {"method": "r²SCAN", "program": "dft", "energy_above_hull_meV_per_atom": 0, "magnetic_order": "none"}, "notes_on_the_results": {"notes": ["The optical frequencies at Γ are without the shift of the longitudinal modes, which takes none above the highest.", "The zone's boundary is listed only where a wave doubles the cell. The softest mode there has 39% of its kinetic energy on S, 36% on Co, 15% on Cu and 10% on Ga, and moves the atoms mostly across the wavevector."]}, "run_times": {"this_property": ["r²SCAN single point (14 atoms, 6×6×6 k-mesh): 21 s on 4 vCPUs (AMD EPYC).", "r²SCAN single point, 24 runs: from 16 s (14 atoms, 6×6×6 k-mesh) to 56 s (28 atoms, 108 k-points) on 16 vCPUs (AMD EPYC), summing to 14 min.", "r²SCAN DFPT permittivity and Born charges with their ground state (14 atoms, 5×5×5 k-mesh, further k-points of its own for the field's response): 16 s on 16 vCPUs (AMD EPYC).", "phonopy, phonon spectrum and thermal properties from given force constants (14 atoms): 5 s on 4 vCPUs (Intel Xeon).", "phonopy, phonon density of states from given force constants (14 atoms): 2 s on 4 vCPUs (Intel Xeon).", "phonopy, phonon dispersion from given force constants (14 atoms): 2 s on 4 vCPUs (Intel Xeon).", "Together these used 3.8 vCPU-hours."]}}